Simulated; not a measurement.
{"film": "amorphous In–Ga–Zn oxide (In:Ga:Zn = 3:1:2)", "defect": "an added O₂ molecule", "series": "O₂ molecules in amorphous In–Ga–Zn oxide (In:Ga:Zn = 3:1:2), from site to site", "method": "Plane-wave PAW DFT in our DFT code, at the one k-point (¼, ¼, ¼) and at the film's own fixed lattice. r²SCAN found the structures, with the middle of a smooth cutoff at 330 eV in the searches and then at 540 eV. HSE06, DD-PBE0 and HISS are single points at those structures, at 510 eV. DD-PBE0 has 1/ε∞ = 0.26 of exact exchange, by the film's calculated ε∞, and HISS is a double range-separated hybrid. An even number of electrons was relaxed without spin, and then tested for a lower magnetic state in r²SCAN, but not in the hybrids. \"HSE06, relaxed\" is no single point, but has each structure converged again in HSE06. At each charge DFT relaxed starting structures about the site. Where a first round of those gave a form of the wanted sort, with an even number of electrons, a learned potential proposed more. The lowest form of that sort was taken, which needn't be the lowest in the cell. Where hops were searched, it then settled, step by step, into any lower minimum that it reaches with its charge kept, either over less than 0.2 eV or, if that minimum is no hop away, by a way no higher than its lowest hop. The film wasn't annealed about it. The two added O stay bonded: as a molecule at 0, a superoxide at −1 and a peroxide at −2. Unlike other even forms, the molecule was relaxed with spin, as a triplet, and has to keep at least 1.4 of its spin of 2 on its own atoms. Two separate added O may lie lower, and so may the charge −4, as two oxide ions. The first starts lay within about 3.5 Å of the chosen O, and were followed wherever they relaxed to. No dispersion correction was added, which would lower a molecule's energy in the film. Its turning and rattling are treated as harmonic vibrations, which is crude in a wide void. A hop moves the defect by over 1.5 Å, or changes which anions are bonded to each other. It keeps its charge all the way, and in r²SCAN has a barrier back of at least 0.15 eV. Ways on which the charge leaves for a band weren't aimed at, and don't count. A hop may only cross the void that it's in, and leaving that can take several times as much, so the lowest doesn't show how mobile it is. It starts beside its cell's widest void, so the barriers to leaving that are probably higher than those between narrower places. Only the triplet's moves to other voids were aimed at, and at most sites only to those in which the molecule has at least 1.6 of its spin. That shuts out narrow voids, and any where it shares its spin with the film's O. A way counts if it keeps 1.4 at every minimum, though it may have less at a saddle. Splitting, or bonding to the film's O as a singlet, may be easier. A hop's barrier is r²SCAN's highest saddle over the start, with no zero-point energy or correction for images. Where it has several, those within 0.1 eV of that one were tested too, and some lower ones, as where its prefactor is large. Its rate adds the waiting time over any of them that lengthens the wait by a quarter or more in some method. An untested one may still be the slowest. A rate is along that one way, and counts no time in any minimum but the start. A hop's end may fall further. A single hop may be undone, so these aren't the activation energies of diffusion. Climbing-image nudged elastic bands (NEBs) ran towards the likeliest neighbouring minima. A saddle was sought at each hump, and any that converged was relaxed down both sides, until saddles, or NEBs with no hump, joined the two ends, or a few rounds had run. The lowest hops found are given, with each sort of end in turn. Rates are from harmonic transition-state theory with quantum modes and no thermal expansion, times Skodje and Truhlar's tunnelling factor for a parabolic barrier. A prefactor is one saddle's rate divided by exp(−barrier/kT), so it includes the zero-point energy, which the barrier leaves out. Every method's rate has r²SCAN's prefactor, in which any other mode within 15 cm⁻¹ of zero counts as 15. The modes are the whole cell's, at the lower cutoff. Structures and charges are r²SCAN's. A way that was still unjoined after a few rounds of NEBs was dropped, unless those put it under every joined hop, in which case more were run. In, Ga and Zn count as bonded to O, F or N within 2.65, 2.35 and 2.5 Å, and to Cl within 0.35 more. Two anions are bonded within 2.1 Å, or 2.3 with Cl. A metal's count of O leaves out an added O₂. Its bond to O is broken or made if it passes that length by 0.15 Å on both sides.", "film's_making": "The film is modelled by 7 cubic, periodic and stoichiometric cells of 168 atoms, with no surface and no hydrogen of their own. A learned potential cooled each from a melt, at 10 K/ps from 1,900 to 700 K, at no pressure. 1 more of this film's cells was dropped for beginning to crystallise. r²SCAN relaxed the cells to zero pressure, though a cube keeps a shear stress of about 1 GPa, and aged them: it put a vacancy (neutral, and +2) or a proton at each O, or a hydride beside each metal atom, relaxed, undid that and relaxed again, and kept any form that was over 0.04 eV lower with no O–O or metal–metal bond. A wider search can still find lower ones. A sputtered or ALD film isn't made so, and its structure may differ.", "known_errors": "At 14 sites of seven such defects in two compositions, r²SCAN's search was repeated with about twice the starts and paths. Two, of F and Cl in an O's place, found lower starts and hadn't ended. Of the others' 14 lowest barriers, eight stayed within 0.05 eV, and six fell, by 3 to 23%, so a lower hop is often missed. Converged again in cells four times as large, in r²SCAN at the lower cutoff, 13 barriers moved by 0.06 eV (root mean square; 4% of their mean), and one of them by about 20%. Another, which moves 26 atoms, didn't converge there. At the same structures, 94 r²SCAN barriers, none of them O₂'s, differed in VASP by 0.05 eV (root mean square; 4% of their mean), and the oxide ion's by 9%. Against the RPA at the same structures, 131 barriers of F, Cl, N₂ and the oxide ion differed by 8% in r²SCAN, 4% in HSE06, 5% in DD-PBE0 and 14% in HISS (root mean squares, over their mean of 1.3 eV). These defects' prefactors weren't tested, and nor was the harmonic approximation.", "lab_check": "We know of no measured barrier or rate that is surely this defect's, so these values are unchecked.", "cell": {"atoms": "In36 Ga12 Zn24 O96", "side_Å": 12.97, "film's_density_g/cm³": 6.19}, "site": "cell 1, site 106, an O that was chosen beside its cell's widest void", "charges": [{"charge": "0", "start": {"it_is": "a triplet O₂ molecule", "bonds": ["O–O at 1.213 Å"], "its_anions": [{"atom": "O", "its_metals_(and_how_many_O_each_has)": "In at 2.59 Å (6 O)", "Bader_charge_e": -0.06, "spin": 0.9}, {"atom": "O", "its_metals_(and_how_many_O_each_has)": "none", "Bader_charge_e": -0.11, "spin": 0.87}]}, "other_charges'_lowest_forms,_with_electrons_at_the_conduction_edge": {"−1": {"away_Å": 0.7, "over_this_start,_with_that_move_but_no_barrier_eV": {"r²SCAN": -0.19, "HSE06": -0.43, "DD-PBE0": -0.78, "HISS": -0.92, "HSE06, relaxed": -0.46}}, "−2": {"away_Å": 1.0, "over_this_start,_with_that_move_but_no_barrier_eV": {"r²SCAN": -0.23, "HSE06": -0.56, "DD-PBE0": -1.24, "HISS": -1.35, "HSE06, relaxed": -0.64}}}, "search": "12 relaxations at neighbouring places, 2 NEBs and 1 saddles, some of which may be the same", "hops": [{"hop": "O₂ moves to another place", "its_move_Å": 3.58, "saddles_on_the_way": 1, "film's_change": {"furthest_move": "O by 4.26 Å", "move_over_0.5_Å": "4 O", "bonds_made": "1 In–O"}, "saddle": {"its_unstable_mode_moves_most": "O", "bonds": ["O–O at 1.213 Å"], "its_anions": [{"atom": "O", "its_metals_(and_how_many_O_each_has)": "none", "Bader_charge_e": -0.07, "spin": 0.89}, {"atom": "O", "its_metals_(and_how_many_O_each_has)": "none", "Bader_charge_e": -0.06, "spin": 0.92}], "atoms_within_3.5_Å_of_the_moving_O_xyz": "O 0.00 0.00 0.00; O -1.02 0.48 0.45; O -0.32 2.20 -1.20; Zn -0.26 -1.21 -2.26; O -0.75 -1.63 1.85; O -2.03 -1.14 -1.24; In 0.67 2.56 0.57; O 0.73 -2.47 -0.95; O 0.86 1.11 2.40; Ga -0.26 -0.27 3.01; In 1.01 -2.61 1.18; Zn 1.26 1.74 -2.21; O 1.37 -0.18 -2.81; O 2.49 1.88 -0.64; In -2.23 -2.29 0.57; O 2.49 -1.30 1.81", "imaginary_wavenumber_cm⁻¹": 88}, "end": {"it_is": "a triplet O₂ molecule", "bonds": ["O–O at 1.220 Å"], "its_anions": [{"atom": "O", "its_metals_(and_how_many_O_each_has)": "In at 2.59 Å (5 O)", "Bader_charge_e": -0.11, "spin": 0.85}, {"atom": "O", "its_metals_(and_how_many_O_each_has)": "In at 2.62 Å (6 O)", "Bader_charge_e": -0.1, "spin": 0.84}]}, "end_over_the_start_eV": {"r²SCAN": 0.47, "HSE06": 0.53, "DD-PBE0": 0.53, "HISS": 0.57, "HSE06, relaxed": 0.52}, "barrier_eV": {"r²SCAN": 0.72, "HSE06": 0.68, "DD-PBE0": 0.68, "HISS": 0.66}, "barrier's_range_across_methods": {"eV": 0.06, "percent_of_their_mean": 8}, "zero-point_change_eV": 0.02, "rates": {"100 °C": {"prefactor_THz": 0.82, "log10_of_the_rate_per_second": {"r²SCAN": 2.2, "HSE06": 2.7, "DD-PBE0": 2.8, "HISS": 2.9}, "range_in_decades": 0.8}, "250 °C": {"prefactor_THz": 0.88, "log10_of_the_rate_per_second": {"r²SCAN": 5.0, "HSE06": 5.4, "DD-PBE0": 5.4, "HISS": 5.5}, "range_in_decades": 0.6}, "400 °C": {"prefactor_THz": 0.9, "log10_of_the_rate_per_second": {"r²SCAN": 6.6, "HSE06": 6.8, "DD-PBE0": 6.9, "HISS": 7.0}, "range_in_decades": 0.4}}, "notes": ["At the saddle, a run in relaxed HSE06 failed."]}], "notes": ["In r²SCAN, HSE06, DD-PBE0, HISS and relaxed HSE06, another charge's lowest form lies under the top of every hop that was found, so it may sooner change its charge in a film that has free electrons. Doing so in place may take more."]}], "note_on_the_runs": "A run of rough relaxations has up to four, with the time of all and the steps of the longest.", "run_times": ["rough r²SCAN relaxations of a search, in our DFT code, 3 runs (170 atoms): 1,020 to 2,526 s each on 8 vCPUs (AMD EPYC, Intel Xeon).", "rough r²SCAN bands, with their saddles and descents, in our DFT code, 2 runs (170 atoms): 805 to 3,294 s each on 8 vCPUs (Intel Xeon).", "r²SCAN saddle search and single point, in our DFT code (170 atoms): 1,929 s on 16 vCPUs (Intel Xeon).", "single points in HSE06, DD-PBE0, HISS, with the search for lower states, in our DFT code, 2 runs (170 atoms): 138 to 197 s each on one H100.", "r²SCAN relaxation and single point, in our DFT code (170 atoms): 2,057 s on 16 vCPUs (Intel Xeon).", "HSE06 relaxation and single point, in our DFT code (170 atoms): 105 s on one H100.", "the whole cell's rough r²SCAN force constants, by finite differences, in our DFT code, 2 runs (170 atoms): 313 to 338 s each on one H100."]}